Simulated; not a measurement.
{"title": "Br dissolved in Ni₃Al, between its sites and at its vacancies", "series": ["Br in intermetallic compounds, at vacancies", "Br in intermetallic compounds, between the sites", "Light impurities in Ni₃Al, at Al vacancies", "Light impurities in Ni₃Al, at Ni vacancies", "Light impurities in Ni₃Al, between the sites"], "method": "Plane-wave PAW DFT in VASP 6.6.1, in a neutral periodic cell of the ideal crystal, of fixed size, with no spin–orbit coupling. The supercells have no spin, though PBEsol tested the guest's main structures for a moment. The learned potentials PET-MAD-S 1.6 and PET-OMat-S 1.0 proposed structures and shaped the optimiser's steps, and give none of the values. r²SCAN relaxed them with quicker settings: a coarse 2×2×2 k-mesh, a smearing of 0.2 eV, a cutoff of 400 eV, and softer PAW datasets, some with fewer semicore shells. Those also gave the guest's force constants, by central differences with the host held still. Its final energies are single points at 500 eV, with the recommended or harder datasets, on a 6×6×6 mesh in the coarse mesh's density (Harris's energy), extrapolated from a smearing of 0.1 eV to none. For those each structure was given any symmetry that it had within 0.1 Å, and stretched to those datasets' lattice, which was relaxed at 800 eV. r²SCAN+rVV10, PBEsol and RPBE gave single points at those structures on the coarse mesh, stretched to each one's own lattice (for r²SCAN+rVV10 only to first order, by the pressure), and take r²SCAN's correction for the mesh and its force constants. Each relaxed its own gases and elements.", "search": "Each potential relaxed the guest from starts all over the crystal and within 2.8 Å of each vacancy, and shook the lowest forms. Forms with a neighbour of another element in the vacancy, and the guest at that neighbour's site, were also sought. r²SCAN screened the unlike low ones by single points, and relaxed the likeliest. A lower form can be missed, and the guest meets no other defect or guest. Twenty random cases were searched again, harder and from another seed but with the same potentials. They gave no lower interstitial, and one trap that was 0.04 eV lower. ", "definitions": "A solution energy is that of putting one guest atom in the crystal, in the lowest form found, and is positive where that costs energy. It's static unless it has the zero-point energies, of the guest and the gas alone. At a vacancy the guest may take the empty site or lie beside it, and the removed atom joins its own pure element (face-centred cubic Al; face-centred cubic Ni), so those energies are lower in a crystal that is poor in that element, and the sites are not for one equilibrium. A binding energy is that gained when an interstitial guest meets a vacancy that is already there. A solubility is the guests per host atom in equilibrium with 1 bar of each named gas, for an ideal gas and guests that don't meet. Above about −2 it only says how far the guest's activity must fall for the solution to be dilute, and any compound that the guest forms with the host would cap it. Values at a temperature count the guest's own harmonic vibrations and its equivalent places, but not the host's vibrations, expansion, melting or changes of phase, which can be worth a decade or two. A relaxation volume is the defect's swelling of the crystal at a fixed shape: the rise in the cell's pressure times its volume, over the bulk modulus for an even scaling of the perfect crystal. A free crystal's can differ much where the crystal is anisotropic or its atoms shift under pressure, and a small one even in sign. The strain energy is roughly what the even swelling would release, and hasn't been taken off.", "known_errors": "We found no sound measurement for this sort of guest and host, so these values are unchecked. In tests, a still finer mesh moved solution and binding energies by up to 0.07 eV (6%) in eight cases, harder datasets at 600 eV by up to 0.04 eV (1%) in six, and a self-consistent density moved five solution energies by up to 0.03 eV (1%). Seventeen metals' vacancies were within 3% of a second program's. The fine mesh's own correction can be 0.6 eV (20 to 60%), so the other methods, which borrow it, aren't wholly independent. The cell's size wasn't tested. Relaxation volumes come from the coarse mesh, and were up to 12% off for five interstitials, and probably about 20% for copper's vacancy, though one doubtful test gave 50%.", "doubts": ["With spin, r²SCAN makes this crystal ferromagnetic. These runs leave that out.", "Some of these results are doubtful; see the notes after them."], "host": {"name": "Ni₃Al", "structure": "Cu₃Au type", "space_group": "Pm-3m (221)", "r²SCAN lattice constants, Å": [3.523, 3.523, 3.523], "r²SCAN bulk modulus, under a uniform stretch with no relaxation, GPa": 203, "supercell": "108 sites, about 11 Å or more from their images", "formation energy, eV per atom": {"r²SCAN": -0.42, "r²SCAN+rVV10": -0.41, "PBEsol": -0.45, "RPBE": -0.42}, "r²SCAN mean Bader charges, e": {"Ni": -0.68, "Al": 2.03}}, "forms": {"as an interstitial": {"solution energy, eV": {"from Br₂ gas": {"static": {"r²SCAN": 5.79, "r²SCAN+rVV10": 5.7, "PBEsol": 5.06, "RPBE": 5.53}, "with zero-point energies": {"r²SCAN": 5.83, "r²SCAN+rVV10": 5.74, "PBEsol": 5.1, "RPBE": 5.57}}, "from HBr, leaving H₂": {"static": {"r²SCAN": 6.33, "r²SCAN+rVV10": 6.23, "PBEsol": 5.59, "RPBE": 6.01}, "with zero-point energies": {"r²SCAN": 6.36, "r²SCAN+rVV10": 6.26, "PBEsol": 5.61, "RPBE": 6.03}}}, "agreement": "r²SCAN, r²SCAN+rVV10, PBEsol and RPBE put the static solution energy from Br₂ gas from 5.06 to 5.79 eV, a spread of 13% of r²SCAN's value.", "log₁₀ of the solubility in this form": {"under Br₂": {"100 °C": {"r²SCAN": -83.8, "r²SCAN+rVV10": -82.6, "PBEsol": -73.9, "RPBE": -80.3}, "400 °C": {"r²SCAN": -48.7, "r²SCAN+rVV10": -48.0, "PBEsol": -43.2, "RPBE": -46.8}, "800 °C": {"r²SCAN": -32.4, "r²SCAN+rVV10": -32.0, "PBEsol": -29.0, "RPBE": -31.2}}, "under HBr and H₂": {"100 °C": {"r²SCAN": -91.5, "r²SCAN+rVV10": -90.2, "PBEsol": -81.5, "RPBE": -87.2}, "400 °C": {"r²SCAN": -53.2, "r²SCAN+rVV10": -52.4, "PBEsol": -47.6, "RPBE": -50.8}, "800 °C": {"r²SCAN": -35.3, "r²SCAN+rVV10": -34.9, "PBEsol": -31.8, "RPBE": -33.8}}}, "r²SCAN's lowest form": {"form": "The guest lies 1.13 Å from the nearest site, which is one of Ni. Site with no atom of its own within 0.7 Å: Ni (1.1 Å from the guest). An atom of Ni (2.1 Å from the guest) lies off the sites, or shares one.", "guest's nearest atoms' distances, Å": {"Ni": [2.08, 2.15, 2.15, 2.15, 2.15, 2.51]}, "guest's Bader charge, e": -0.52, "guest's Bader volume, Å³": 14.6, "quanta of the guest's vibrations, meV": [33, 33, 37], "relaxation volume, Å³": 28.5, "strain energy of the fixed cell, eV": 0.44, "atoms around the guest (x y z from it, Å)": "Ni 0.00 0.00 -2.08; Ni 0.00 -2.00 0.80; Ni -2.00 0.00 0.80; Ni 2.00 0.00 0.80; Ni 0.00 2.00 0.80; Ni 0.00 0.00 2.51; Al -1.84 -1.84 -1.21; Al 1.84 -1.84 -1.21; Al -1.84 1.84 -1.21; Al 1.84 1.84 -1.21"}}, "at the Al vacancy": {"lone vacancy's formation energy, eV": {"r²SCAN": 3.87, "r²SCAN+rVV10": 3.95, "PBEsol": 4.01, "RPBE": 3.52}, "solution energy, with the making of the vacancy, eV": {"from Br₂ gas": {"static": {"r²SCAN": 4.33, "r²SCAN+rVV10": 4.13, "PBEsol": 3.73, "RPBE": 4.27}, "with zero-point energies": {"r²SCAN": 4.33, "r²SCAN+rVV10": 4.13, "PBEsol": 3.74, "RPBE": 4.28}}, "from HBr, leaving H₂": {"static": {"r²SCAN": 4.87, "r²SCAN+rVV10": 4.66, "PBEsol": 4.26, "RPBE": 4.75}, "with zero-point energies": {"r²SCAN": 4.86, "r²SCAN+rVV10": 4.65, "PBEsol": 4.25, "RPBE": 4.74}}}, "binding energy, eV": {"static": {"r²SCAN": 5.33, "r²SCAN+rVV10": 5.53, "PBEsol": 5.34, "RPBE": 4.78}, "with zero-point energies": {"r²SCAN": 5.36, "r²SCAN+rVV10": 5.56, "PBEsol": 5.38, "RPBE": 4.82}}, "agreement": "r²SCAN, r²SCAN+rVV10, PBEsol and RPBE put the static binding energy from 4.78 to 5.53 eV, a spread of 14% of r²SCAN's value.", "log₁₀ of the vacancies per host atom that would trap half of the guests": {"100 °C": {"r²SCAN": -73.4, "r²SCAN+rVV10": -76.0, "PBEsol": -73.5, "RPBE": -66.0}, "400 °C": {"r²SCAN": -41.2, "r²SCAN+rVV10": -42.7, "PBEsol": -41.3, "RPBE": -37.2}, "800 °C": {"r²SCAN": -26.4, "r²SCAN+rVV10": -27.3, "PBEsol": -26.4, "RPBE": -23.8}}, "in r²SCAN": {"form": "The guest is on a site of Al, 0.0 Å from its centre.", "guest's nearest atoms' distances, Å": {"Ni": [2.55, 2.55, 2.55, 2.55, 2.55, 2.55, 2.55, 2.55, 2.55, 2.55, 2.55, 2.55]}, "guest's Bader charge, e": -0.36, "guest's Bader volume, Å³": 15.3, "quanta of the guest's vibrations, meV": [11, 11, 11], "relaxation volume, Å³": 6.0, "strain energy of the fixed cell, eV": 0.02, "atoms around the guest (x y z from it, Å)": "Ni 1.81 1.81 0.00; Ni -1.81 1.81 0.00; Ni 1.81 -1.81 0.00; Ni -1.81 -1.81 0.00; Ni 1.81 0.00 1.81; Ni -1.81 0.00 1.81; Ni 0.00 1.81 1.81; Ni 0.00 -1.81 1.81; Ni 1.81 0.00 -1.81; Ni -1.81 0.00 -1.81; Ni 0.00 1.81 -1.81; Ni 0.00 -1.81 -1.81"}}, "at the Ni vacancy": {"lone vacancy's formation energy, eV": {"r²SCAN": 1.69, "r²SCAN+rVV10": 1.77, "PBEsol": 1.75, "RPBE": 1.5}, "solution energy, with the making of the vacancy, eV": {"from Br₂ gas": {"static": {"r²SCAN": 2.87, "r²SCAN+rVV10": 2.68, "PBEsol": 2.28, "RPBE": 2.86}, "with zero-point energies": {"r²SCAN": 2.88, "r²SCAN+rVV10": 2.7, "PBEsol": 2.29, "RPBE": 2.87}}, "from HBr, leaving H₂": {"static": {"r²SCAN": 3.41, "r²SCAN+rVV10": 3.21, "PBEsol": 2.81, "RPBE": 3.33}, "with zero-point energies": {"r²SCAN": 3.4, "r²SCAN+rVV10": 3.21, "PBEsol": 2.8, "RPBE": 3.33}}}, "binding energy, eV": {"static": {"r²SCAN": 4.62, "r²SCAN+rVV10": 4.79, "PBEsol": 4.53, "RPBE": 4.17}, "with zero-point energies": {"r²SCAN": 4.65, "r²SCAN+rVV10": 4.82, "PBEsol": 4.56, "RPBE": 4.2}}, "agreement": "r²SCAN, r²SCAN+rVV10, PBEsol and RPBE put the static binding energy from 4.17 to 4.79 eV, a spread of 13% of r²SCAN's value.", "log₁₀ of the vacancies per host atom that would trap half of the guests": {"100 °C": {"r²SCAN": -63.3, "r²SCAN+rVV10": -65.6, "PBEsol": -62.1, "RPBE": -57.3}, "400 °C": {"r²SCAN": -35.5, "r²SCAN+rVV10": -36.8, "PBEsol": -34.8, "RPBE": -32.1}, "800 °C": {"r²SCAN": -22.6, "r²SCAN+rVV10": -23.4, "PBEsol": -22.1, "RPBE": -20.5}}, "in r²SCAN": {"form": "The guest is on a site of Ni, 0.0 Å from its centre.", "guest's nearest atoms' distances, Å": {"Ni": [2.51, 2.51, 2.51, 2.51, 2.51, 2.51, 2.51, 2.51], "Al": [2.71, 2.71, 2.71, 2.71]}, "guest's Bader charge, e": -0.67, "guest's Bader volume, Å³": 16.6, "quanta of the guest's vibrations, meV": [11, 18, 18], "relaxation volume, Å³": 9.3, "strain energy of the fixed cell, eV": 0.05, "atoms around the guest (x y z from it, Å)": "Ni 0.00 -1.80 1.75; Ni -1.80 0.00 1.75; Ni 1.80 0.00 1.75; Ni 0.00 1.80 1.75; Ni 0.00 -1.80 -1.75; Ni -1.80 0.00 -1.75; Ni 1.80 0.00 -1.75; Ni 0.00 1.80 -1.75; Al -1.92 -1.92 0.00; Al 1.92 -1.92 0.00; Al -1.92 1.92 0.00; Al 1.92 1.92 0.00"}}}, "notes_on_the_results": {"doubts": ["The fixed cell holds 0.44 eV of strain with the lowest interstitial, and in a larger one its energy would probably be lower by half of that or more."]}, "run_times": ["a perfect crystal, relaxed in r²SCAN in VASP, 4 runs (1 to 4 atoms): 50 to 210 s each on 32 vCPUs (AMD EPYC, Intel Xeon).", "a perfect crystal, relaxed in PBEsol in VASP, 3 runs (1 to 4 atoms): 27 to 46 s each on 32 vCPUs (AMD EPYC, Intel Xeon).", "a perfect crystal, relaxed in RPBE in VASP, 3 runs (1 to 4 atoms): 27 to 111 s each on 32 vCPUs (AMD EPYC, Intel Xeon).", "a perfect crystal, relaxed in r²SCAN+rVV10 in VASP, 3 runs (1 to 4 atoms): 52 to 128 s each on 32 vCPUs (AMD EPYC, Intel Xeon).", "a reference gas, relaxed in r²SCAN in VASP, with its vibrations, 3 runs (2 atoms): 171 to 225 s each on 16 vCPUs (AMD EPYC).", "a reference gas, relaxed in PBEsol in VASP, with its vibrations, 3 runs (2 atoms): 78 to 195 s each on 16 vCPUs (AMD EPYC).", "a reference gas, relaxed in RPBE in VASP, with its vibrations, 3 runs (2 atoms): 80 to 177 s each on 16 vCPUs (AMD EPYC).", "a reference gas, relaxed in r²SCAN+rVV10 in VASP, with its vibrations, 3 runs (2 atoms): 389 to 766 s each on 16 vCPUs (AMD EPYC).", "single points in r²SCAN and r²SCAN+rVV10 in VASP, with Bader charges by critic2, and r²SCAN's levels on the fine mesh, 8 runs (107 to 109 atoms): 1,655 to 4,942 s each on 32 vCPUs (AMD EPYC, Intel Xeon).", "a PBEsol single point in VASP, on the coarse mesh, 8 runs (107 to 109 atoms): 459 to 844 s each on 16 vCPUs (AMD EPYC, Intel Xeon).", "a RPBE single point in VASP, on the coarse mesh, 8 runs (107 to 109 atoms): 549 to 1,128 s each on 16 vCPUs (AMD EPYC, Intel Xeon).", "a search for forms and paths with the learned potential PET-MAD-S 1.6, which only proposes structures (109 atoms): 2,853 s on 8 vCPUs (AMD EPYC).", "a search for forms and paths with the learned potential PET-OMat-S 1.0, which only proposes structures (109 atoms): 527 s on 8 vCPUs (Intel Xeon).", "the choice of the next runs, with any further paths from the learned potential PET-MAD-S 1.6, 4 runs: 3 to 5 s each on 4 vCPUs (AMD EPYC, Intel Xeon).", "a r²SCAN single point in VASP, to screen a proposed structure, 33 runs (107 to 109 atoms): 707 to 2,344 s each on 16 vCPUs (AMD EPYC, Intel Xeon).", "a r²SCAN relaxation in VASP, with the guest's force constants, 4 runs (108 to 109 atoms): 1,382 to 2,340 s each on 32 vCPUs (AMD EPYC, Intel Xeon).", "a r²SCAN search for a saddle in VASP, with the guest's force constants and a descent to its ends, 2 runs (109 atoms): 2,492 to 6,334 s each on 32 vCPUs (AMD EPYC, Intel Xeon).", "PBEsol single points in VASP, with and without spin, 4 runs (108 to 109 atoms): 1,828 to 3,080 s each on 16 vCPUs (AMD EPYC).", "a search for single sites' forms with the learned potential PET-MAD-S 1.6, which only proposes structures, 2 runs (107 atoms): 252 to 267 s each on 4 vCPUs (AMD EPYC).", "a search for single sites' forms with the learned potential PET-OMat-S 1.0, which only proposes structures, 2 runs (107 atoms): 87 to 129 s each on 4 vCPUs (AMD EPYC).", "a r²SCAN relaxation in VASP, 3 runs (107 atoms): 808 to 8,146 s each on 32 vCPUs (AMD EPYC, Intel Xeon).", "a search for the guest's forms at a vacancy with the learned potential PET-MAD-S 1.6, which only proposes structures, 4 runs (108 atoms): 161 to 393 s each on 8 vCPUs (AMD EPYC).", "a search for the guest's forms at a vacancy with the learned potential PET-OMat-S 1.0, which only proposes structures, 2 runs (108 atoms): 111 to 121 s each on 8 vCPUs (Intel Xeon)."]}